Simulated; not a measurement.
{"material": "amorphous Al₆₃Si₂₁Sc₁₆ oxide", "family": "silicate, aluminate and oxynitride glasses", "design": {"Al": 63, "Mg": 0, "Sr": 0, "La": 0, "Y": 0, "Sc": 16, "Ta": 0, "Ti": 0, "nitrogen": 0}, "nominal_atomic_percent": {"Al": 24.18, "Si": 8.06, "Sc": 6.14, "O": 61.61}, "method": "One small cell of this glass, which a learned potential quenched from the melt. r²SCAN in the DFT code relaxed the atoms without spin, in a cell whose volume the potential had set, and HSE06 was run on the result. A gap lies between a cell's highest filled and lowest empty levels at Γ, so tail and defect states count. The formation energy is from the elements' crystals and O₂ and N₂ molecules, with no correction. The quench is many orders of magnitude faster than any real melt's, and the glass has no hydrogen or pores, so a deposited film may be denser or lighter. This composition may crystallise or unmix when it is really melted.", "check_against_measurements": "None of these values has been checked against measurements.", "atoms_in_the_cell": {"Al": 19, "O": 48, "Sc": 5, "Si": 6}, "shows_crystalline_order": false, "formation_energy_ev_per_atom": -3.198, "r2scan_gap_ev": 4.376, "hse06_gap_ev": 5.606, "relaxation": {"converged": true, "steps": 5, "energy_change_ev": -0.071, "largest_force_left_ev_per_angstrom": 0.054}, "structure_from_the_learned_potential": {"cubic_cell_side_angstrom": 9.834, "positions_angstrom": {"Al": [[7.172, 4.83, 3.362], [5.16, 5.357, 9.337], [7.116, 9.273, 3.537], [1.856, 0.186, 2.19], [3.528, 1.027, 7.307], [7.688, 7.139, 5.718], [0.22, 8.244, 0.169], [0.758, 4.06, 8.597], [7.264, 7.463, 8.483], [7.422, 2.282, 1.553], [1.149, 1.084, 5.224], [7.817, 4.683, 7.761], [9.412, 6.977, 3.324], [9.191, 4.91, 1.01], [7.188, 7.283, 1.362], [4.596, 4.084, 2.551], [4.595, 6.495, 4.472], [5.723, 9.107, 6.116], [6.164, 2.071, 3.976]], "O": [[6.263, 3.339, 2.364], [8.39, 7.69, 0.004], [5.752, 7.482, 5.34], [0.799, 7.367, 4.499], [2.505, 0.376, 8.642], [7.886, 8.888, 5.149], [3.986, 6.104, 8.158], [3.785, 7.71, 0.671], [9.825, 9.735, 8.98], [3.582, 5.443, 5.553], [2.563, 1.813, 6.023], [8.938, 3.228, 1.664], [5.867, 0.455, 4.77], [6.883, 8.874, 7.524], [2.127, 7.242, 6.805], [8.217, 8.106, 2.645], [6.162, 6.768, 9.693], [8.994, 4.819, 9.066], [6.706, 1.827, 0.068], [4.716, 2.057, 8.004], [3.569, 9.753, 2.314], [7.278, 1.068, 2.823], [1.887, 4.596, 7.355], [7.585, 3.346, 4.466], [1.43, 1.262, 3.507], [6.278, 4.058, 8.516], [1.434, 1.434, 0.947], [0.902, 8.676, 1.714], [4.268, 4.846, 0.914], [8.945, 4.086, 6.613], [7.178, 6.212, 7.22], [0.675, 2.341, 8.368], [0.575, 3.606, 4.392], [8.157, 6.045, 4.36], [7.665, 5.579, 1.776], [4.574, 2.894, 4.092], [4.2, 9.257, 7.004], [5.49, 5.352, 3.538], [7.329, 1.794, 7.378], [3.62, 7.213, 3.192], [5.882, 8.345, 2.275], [2.758, 4.172, 2.864], [1.28, 4.329, 0.473], [0.9, 9.462, 6.148], [9.242, 7.497, 6.783], [1.512, 7.166, 9.442], [9.337, 1.652, 5.591], [0.371, 5.937, 2.112]], "Sc": [[2.834, 3.542, 4.858], [2.334, 5.984, 1.272], [1.086, 3.077, 2.3], [3.119, 8.132, 8.637], [8.546, 0.196, 6.938]], "Si": [[6.235, 2.319, 8.447], [1.121, 1.07, 9.209], [9.056, 3.24, 5.263], [4.228, 8.309, 2.124], [0.782, 7.849, 6.014], [2.881, 5.784, 6.997]]}}, "structure_relaxed_by_dft": {"cubic_cell_side_angstrom": 9.834, "positions_angstrom": {"Al": [[7.164, 4.826, 3.355], [5.158, 5.359, 9.334], [7.138, 9.266, 3.53], [1.881, 0.189, 2.199], [3.51, 1.028, 7.323], [7.696, 7.144, 5.722], [0.2, 8.276, 0.197], [0.773, 4.071, 8.613], [7.265, 7.473, 8.472], [7.431, 2.275, 1.537], [1.161, 1.079, 5.237], [7.825, 4.681, 7.76], [9.41, 6.98, 3.33], [9.192, 4.914, 1.016], [7.185, 7.283, 1.362], [4.588, 4.07, 2.544], [4.593, 6.497, 4.464], [5.693, 9.108, 6.108], [6.177, 2.046, 3.951]], "O": [[6.252, 3.321, 2.356], [8.384, 7.69, 0.004], [5.749, 7.487, 5.333], [0.781, 7.379, 4.517], [2.496, 0.367, 8.664], [7.928, 8.87, 5.126], [3.968, 6.106, 8.156], [3.749, 7.688, 0.681], [9.807, 9.768, 9.019], [3.574, 5.433, 5.55], [2.564, 1.826, 6.031], [8.946, 3.226, 1.659], [5.88, 0.436, 4.753], [6.878, 8.879, 7.498], [2.13, 7.249, 6.807], [8.228, 8.106, 2.625], [6.162, 6.768, 9.681], [8.999, 4.813, 9.065], [6.72, 1.817, 0.049], [4.713, 2.06, 7.999], [3.595, 9.756, 2.308], [7.299, 1.06, 2.811], [1.889, 4.602, 7.352], [7.59, 3.337, 4.448], [1.446, 1.257, 3.523], [6.285, 4.054, 8.516], [1.447, 1.447, 0.968], [0.933, 8.679, 1.724], [4.267, 4.848, 0.913], [8.942, 4.088, 6.593], [7.178, 6.209, 7.219], [0.701, 2.356, 8.4], [0.566, 3.608, 4.374], [8.147, 6.049, 4.351], [7.653, 5.573, 1.764], [4.585, 2.875, 4.11], [4.185, 9.267, 7.007], [5.476, 5.339, 3.538], [7.317, 1.796, 7.348], [3.612, 7.224, 3.192], [5.875, 8.321, 2.263], [2.768, 4.128, 2.875], [1.28, 4.361, 0.487], [0.903, 9.464, 6.167], [9.236, 7.512, 6.815], [1.483, 7.188, 9.436], [9.342, 1.649, 5.582], [0.365, 5.946, 2.116]], "Sc": [[2.872, 3.518, 4.861], [2.318, 6.017, 1.262], [1.074, 3.06, 2.33], [3.106, 8.14, 8.659], [8.541, 0.2, 6.911]], "Si": [[6.239, 2.312, 8.434], [1.12, 1.08, 9.236], [9.055, 3.234, 5.247], [4.228, 8.304, 2.117], [0.77, 7.852, 6.031], [2.873, 5.79, 6.988]]}}, "run_times": ["a learned potential's quench at 7 K/ps in LAMMPS, 4 melts to a run, 4 runs (399 to 401 atoms): 3,397 to 5,427 s each on 4 vCPUs (AMD EPYC, Intel Xeon).", "a learned potential's quench of 6 small cells in LAMMPS (78 atoms): 309 s on 4 vCPUs (AMD EPYC).", "r²SCAN relaxation, 6 runs (78 to 81 atoms): 14 to 43 s each on 16 vCPUs (AMD EPYC).", "r²SCAN single point, 6 runs (78 to 81 atoms): 5 to 9 s each on 16 vCPUs (AMD EPYC, Intel Xeon).", "HSE06 single point, 6 runs (78 to 81 atoms): 15 to 28 s each on 16 vCPUs (AMD EPYC, Intel Xeon)."]}